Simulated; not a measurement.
{"material": "Cmcm InVO₄(011) on Pnnm InS(101)", "family": "junctions of semiconductors and insulators", "design": {"substrate": "InS", "film": "InVO4", "fit": 1}, "method": "One abrupt interface between two stoichiometric slabs in vacuum, at 0 K, with the film strained to the substrate. Indices are on the axes of each space group's standard setting. Each crystal was relaxed beforehand in r²SCAN+rVV10 in VASP. The learned potential PET-MAD ranked its faces and endings, and with D3 chose the arrangement, and but for magnetic metals and some other magnets set the film's thinning and inner displacements and each slab's far face, which DFT holds as they are. r²SCAN+rVV10 in our DFT code (PAW, 480 eV, dipole correction) relaxed up to 6 Å on each side of the interface, and the same atoms of each slab alone, for up to three pairs of endings. The values are those of the pair with the highest work of separation less the cost of its two cuts, which is the potential's less what the bare slabs gain in DFT. Band edges are those of the unstrained bulk crystals in HSE06, plus any spin–orbit shift from r²SCAN in VASP, lined up by the atoms' potentials in each slab's middle, and followed to the interface along any field there.", "check_against_measurements": {"summary": "The valence offsets were compared with published measurements on 103 pairs, whatever face was measured, and the conduction offsets on 40, many of them derived from measured gaps. They were 0.91 and 0.93 eV off (root mean square). Half of the valence offsets were within 0.38 eV, but 19 missed by over 1 eV, and the worst by 3.9 eV. Sorted afterwards, those with a face that is said to be made neutral by a partly filled plane, or with a warning of a field, did no better than predicting no change, and those with a gap of over 6 eV were about 1.2 eV off. The work and the dipole are unchecked. About a fifth of the library was added after this comparison: most of its magnets, ordered alloys and semimetals, every crystal of over 24 atoms, and those with Pr, Nd or a noble gas.", "properties": {"valence offset": {"bar": "missed, with a mean error in a change of 0.92 eV, against a bar of 0.35 and 1.76 for predicting no change", "least_change_taken_as_resolved": "0.95 eV"}, "conduction offset": {"bar": "missed, with a mean error in a change of 0.70 eV, against a bar of 0.35 and 1.42 for predicting no change", "least_change_taken_as_resolved": "0.95 eV"}}}, "warnings": ["Nothing tests how far the two crystals would react in time, or whether this interface could be grown. Other faces, endings or oxygen contents can give very different values."], "caution": "Some of these results are doubtful; see the notes after them.", "substrate": {"formula": "InS", "space_group": "Pnnm", "lattice_lengths_A": [4.488, 10.7, 3.954], "face": "(101)", "cells_in_the_ending": 1, "outer_planes_before_relaxing": "In₂, S₄ at 0.4 Å, In₂ at 0.7 Å, In₂ at 3.0 Å", "on_the_relaxed_bare_face": "each element's outermost atom lies at a depth of 0.0 Å for S and 0.2 Å for In", "hse06_gap_eV": 1.89, "r2scan_rvv10_gap_without_spin_orbit_coupling_eV": 1.48, "spin_orbit_coupling_included": true, "bare_ionisation_energy_eV": 5.75, "bare_electron_affinity_eV": 3.86}, "film": {"formula": "InVO4", "space_group": "Cmcm", "lattice_lengths_A": [5.751, 8.446, 6.621], "face": "(011)", "cells_in_the_ending": 1, "outer_planes_before_relaxing": "O₄, V at 0.6 Å, In₂ at 1.2 Å, V at 1.8 Å (the cut goes through a plane of O₆, and leaves it partly filled, with O₄)", "on_the_relaxed_bare_face": "each element's outermost atom lies at a depth of 0.0 Å for O, 0.6 Å for V and 1.2 Å for In", "note": "The lattice lengths are the unstrained crystal's, and the bare levels the strained film's.", "hse06_gap_eV": 4.65, "r2scan_rvv10_gap_without_spin_orbit_coupling_eV": 3.53, "spin_orbit_coupling_included": true, "bare_ionisation_energy_eV": 8.94, "bare_electron_affinity_eV": 4.3}, "fit": "1 cell of InVO₄(011) on 1 of InS(101), with [100] along [10-1], in 64.0 Å² and 148 atoms; the film is strained by +4.0% and −0.3% in the plane and −1.6% along its normal", "values": {"valence_offset_eV": -2.81, "conduction_offset_eV": -0.05, "work_of_separation_J_per_m2": 0.7, "shortest_distance_across_A": 2.26, "interface_dipole_eV": 0.38, "alignment": "between types I and II, as the two conduction edges are nearly level"}, "standard_errors": {}, "definitions": {"valence_offset_eV": "The film's valence edge less the substrate's.", "conduction_offset_eV": "The film's conduction edge less the substrate's.", "work_of_separation_J_per_m2": "The energy to part the interface into two relaxed slabs, with the film still strained.", "shortest_distance_across_A": "The shortest distance between an atom of the substrate and one of the film.", "interface_dipole_eV": "How far joining raises the film's levels against the substrate's, from where a common vacuum level puts them."}, "search": ["the learned potential PET-MAD, with D3's dispersion, relaxed 32 placings, and has a work of separation of 0.72 J/m² for this one", "InS ends, before relaxing and in one cell of its face, in In₂, S₄ at 0.4 Å, In₂ at 0.7 Å, In₂ at 3.0 Å", "InVO₄ ends, before relaxing and in one cell of its face, in O₄, V at 0.6 Å, In₂ at 1.2 Å, V at 1.8 Å (the cut goes through a plane of O₆, and leaves it partly filled, with O₄)"], "other_endings": [], "bonding": "shortest distance across 2.26 Å (O–In, the film's atom first); contacts within 1.17 times their covalent radii and 0.7 Å of both atoms' shortest: O–In 3.1 per nm² at 2.26–2.30 Å, In–S 1.6 per nm² at 2.50 Å", "structure": {"cell_A": [[5.981, 0.0, 0.0], [0.0, 10.7, 0.0], [0.0, 0.0, 53.76]], "symbols": "In In S S S S In In In In S S S S In In In In S S S S In In In In S S S S In In In In S S S S In In In In S S S S In In In In S S S S In In In In S S S S In In O O O O V In In V O O O O O O O O V In In V O O O O O O O O V In In V O O O O O O O O V In In V O O O O O O O O V In In V O O O O O O O O V In In V O O O O O O O O V In In V O O O O", "substrate_atoms": 64, "positions_from_the_learned_potential_A": [[0.28, 9.5, 6.76], [3.27, 6.56, 6.77], [0.6, 3.79, 6.52], [3.59, 1.56, 6.56], [0.74, 7.03, 6.63], [3.73, 9.03, 6.64], [1.13, 1.46, 6.93], [4.13, 3.9, 6.93], [3.43, 9.49, 9.17], [0.43, 6.56, 9.16], [3.76, 3.79, 9.53], [0.76, 1.57, 9.53], [3.87, 7.01, 9.54], [0.88, 9.04, 9.53], [4.21, 1.36, 9.82], [1.22, 4.0, 9.83], [0.69, 9.42, 12.09], [3.68, 6.62, 12.09], [1.05, 3.71, 12.41], [4.04, 1.64, 12.41], [1.17, 6.99, 12.52], [4.16, 9.06, 12.52], [1.53, 1.28, 12.83], [4.52, 4.07, 12.83], [4.06, 9.42, 15.06], [1.07, 6.62, 15.06], [4.41, 3.71, 15.38], [1.42, 1.64, 15.38], [4.54, 6.99, 15.49], [1.55, 9.06, 15.49], [4.9, 1.28, 15.8], [1.91, 4.07, 15.8], [1.44, 9.42, 18.03], [4.43, 6.62, 18.03], [1.8, 3.71, 18.34], [4.79, 1.64, 18.34], [1.93, 6.99, 18.45], [4.92, 9.06, 18.45], [2.28, 1.28, 18.77], [5.27, 4.07, 18.77], [4.81, 9.42, 21.0], [1.82, 6.62, 21.0], [5.17, 3.71, 21.31], [2.17, 1.64, 21.31], [5.29, 6.99, 21.42], [2.3, 9.06, 21.42], [5.65, 1.28, 21.74], [2.66, 4.07, 21.74], [2.13, 9.39, 23.97], [5.21, 6.67, 24.11], [2.52, 3.69, 24.23], [5.51, 1.62, 24.23], [2.68, 7.0, 24.42], [5.62, 9.12, 24.52], [2.99, 1.23, 24.59], [0.01, 4.05, 24.68], [5.5, 9.23, 27.19], [2.34, 6.42, 26.91], [5.87, 3.62, 27.2], [2.86, 1.48, 27.05], [5.92, 6.81, 27.34], [3.05, 8.56, 27.96], [0.33, 1.21, 27.89], [3.36, 3.93, 27.37], [1.72, 5.72, 47.05], [4.56, 5.73, 47.05], [3.14, 8.24, 47.13], [3.14, 3.08, 47.24], [3.14, 6.55, 46.58], [0.15, 4.85, 46.01], [3.14, 9.8, 45.9], [3.14, 2.78, 45.7], [3.14, 6.55, 44.9], [3.14, 1.05, 45.5], [4.73, 3.43, 45.04], [1.56, 3.43, 45.04], [4.61, 9.09, 44.53], [1.67, 9.09, 44.53], [0.15, 0.71, 44.51], [0.15, 6.27, 44.43], [0.15, 9.84, 43.98], [3.14, 7.92, 43.36], [0.15, 2.62, 43.54], [0.15, 6.08, 42.79], [0.15, 9.79, 42.33], [0.15, 4.46, 42.45], [1.68, 6.8, 42.2], [4.61, 6.8, 42.2], [1.61, 1.79, 42.06], [4.68, 1.79, 42.06], [3.14, 4.1, 41.94], [3.14, 9.46, 41.91], [3.14, 2.51, 41.47], [0.15, 0.6, 40.86], [3.14, 5.95, 40.86], [3.14, 9.39, 40.25], [3.14, 2.45, 39.81], [3.14, 7.81, 39.75], [4.68, 10.12, 39.69], [1.61, 10.12, 39.69], [4.59, 5.1, 39.47], [1.69, 5.1, 39.47], [0.15, 7.4, 39.4], [0.15, 2.07, 39.35], [0.15, 5.83, 38.91], [3.14, 3.92, 38.3], [0.15, 9.27, 38.3], [0.15, 2.0, 37.68], [0.15, 5.76, 37.24], [0.15, 0.43, 37.19], [1.69, 2.73, 37.13], [4.6, 2.74, 37.12], [1.6, 8.41, 36.91], [4.68, 8.41, 36.91], [3.14, 0.01, 36.84], [3.14, 5.38, 36.79], [3.14, 9.14, 36.35], [0.15, 7.23, 35.73], [3.14, 1.88, 35.73], [3.14, 5.32, 35.12], [3.14, 9.04, 34.67], [3.14, 3.73, 34.64], [4.68, 6.06, 34.55], [1.61, 6.05, 34.54], [4.59, 0.94, 34.4], [1.69, 0.95, 34.4], [0.15, 3.27, 34.14], [0.16, 8.68, 34.14], [0.15, 1.64, 33.84], [3.14, 10.5, 33.17], [0.15, 5.2, 33.2], [0.15, 8.6, 32.49], [0.14, 1.39, 32.2], [0.16, 7.0, 32.03], [1.7, 9.32, 31.9], [4.58, 9.3, 31.93], [1.57, 4.33, 31.74], [4.69, 4.34, 31.76], [3.13, 6.61, 31.17], [3.15, 1.47, 31.85], [3.14, 4.93, 31.08], [0.14, 2.98, 30.85], [3.14, 8.55, 30.48], [3.16, 1.43, 30.17], [3.15, 4.45, 29.52], [3.27, 10.55, 29.77], [4.68, 2.13, 29.59], [1.54, 2.03, 29.61]], "relaxed_positions_A": [[0.28, 9.5, 6.76], [3.27, 6.56, 6.77], [0.6, 3.79, 6.52], [3.59, 1.56, 6.56], [0.74, 7.03, 6.63], [3.73, 9.03, 6.64], [1.13, 1.46, 6.93], [4.13, 3.9, 6.93], [3.43, 9.49, 9.17], [0.43, 6.56, 9.16], [3.76, 3.79, 9.53], [0.76, 1.57, 9.53], [3.87, 7.01, 9.54], [0.88, 9.04, 9.53], [4.21, 1.36, 9.82], [1.22, 4.0, 9.83], [0.69, 9.42, 12.09], [3.68, 6.62, 12.09], [1.05, 3.71, 12.41], [4.04, 1.64, 12.41], [1.17, 6.99, 12.52], [4.16, 9.06, 12.52], [1.53, 1.28, 12.83], [4.52, 4.07, 12.83], [4.06, 9.42, 15.06], [1.07, 6.62, 15.06], [4.41, 3.71, 15.38], [1.42, 1.64, 15.38], [4.54, 6.99, 15.49], [1.55, 9.06, 15.49], [4.9, 1.28, 15.8], [1.91, 4.07, 15.8], [1.44, 9.42, 18.03], [4.43, 6.62, 18.03], [1.8, 3.71, 18.34], [4.79, 1.64, 18.34], [1.93, 6.99, 18.45], [4.92, 9.06, 18.45], [2.28, 1.28, 18.77], [5.27, 4.07, 18.77], [4.81, 9.42, 21.0], [1.82, 6.62, 21.0], [5.17, 3.71, 21.31], [2.17, 1.64, 21.31], [5.29, 6.99, 21.42], [2.3, 9.06, 21.42], [5.65, 1.28, 21.74], [2.66, 4.07, 21.74], [2.13, 9.37, 23.96], [5.18, 6.62, 24.01], [2.57, 3.67, 24.23], [5.57, 1.6, 24.25], [2.68, 6.97, 24.44], [5.67, 9.01, 24.64], [3.06, 1.2, 24.55], [0.09, 4.04, 24.7], [5.68, 9.16, 27.27], [2.46, 6.4, 26.96], [6.01, 3.59, 27.24], [3.0, 1.45, 27.03], [6.17, 6.82, 27.81], [3.22, 8.58, 27.93], [0.54, 1.16, 27.72], [3.5, 3.89, 27.37], [1.68, 5.73, 46.98], [4.52, 5.73, 46.98], [3.1, 8.25, 47.06], [3.1, 3.09, 47.17], [3.11, 6.56, 46.51], [0.12, 4.86, 45.94], [3.11, 9.81, 45.82], [3.11, 2.78, 45.62], [3.11, 6.55, 44.83], [3.11, 1.06, 45.43], [4.69, 3.43, 44.97], [1.53, 3.43, 44.97], [4.58, 9.1, 44.46], [1.64, 9.1, 44.46], [0.12, 0.72, 44.44], [0.12, 6.27, 44.36], [0.12, 9.85, 43.91], [3.11, 7.93, 43.29], [0.12, 2.63, 43.47], [0.12, 6.09, 42.72], [0.12, 9.79, 42.26], [0.12, 4.47, 42.38], [1.65, 6.81, 42.13], [4.57, 6.81, 42.13], [1.57, 1.79, 41.99], [4.64, 1.79, 41.99], [3.11, 4.11, 41.87], [3.11, 9.46, 41.84], [3.11, 2.52, 41.4], [0.12, 0.61, 40.79], [3.11, 5.96, 40.79], [3.11, 9.39, 40.18], [3.11, 2.45, 39.74], [3.11, 7.82, 39.68], [4.65, 10.12, 39.62], [1.57, 10.13, 39.62], [4.56, 5.1, 39.4], [1.66, 5.1, 39.4], [0.12, 7.41, 39.33], [0.12, 2.08, 39.28], [0.12, 5.83, 38.84], [3.11, 3.92, 38.23], [0.12, 9.27, 38.23], [0.12, 2.01, 37.61], [0.12, 5.77, 37.17], [0.12, 0.43, 37.12], [1.66, 2.74, 37.06], [4.56, 2.74, 37.05], [1.57, 8.42, 36.84], [4.65, 8.42, 36.84], [3.11, 0.02, 36.77], [3.11, 5.39, 36.72], [3.11, 9.15, 36.28], [0.12, 7.24, 35.66], [3.11, 1.89, 35.66], [3.11, 5.32, 35.05], [3.11, 9.06, 34.61], [3.11, 3.74, 34.57], [4.64, 6.07, 34.5], [1.58, 6.06, 34.49], [4.57, 0.96, 34.35], [1.65, 0.96, 34.34], [0.12, 3.3, 34.16], [0.15, 8.71, 34.12], [0.12, 1.68, 33.79], [3.11, 10.53, 33.09], [0.11, 5.19, 33.14], [0.14, 8.62, 32.46], [0.09, 1.5, 32.14], [0.13, 7.02, 32.02], [1.67, 9.34, 31.86], [4.57, 9.32, 31.91], [1.53, 4.35, 31.71], [4.65, 4.38, 31.73], [3.09, 6.67, 31.28], [3.08, 1.55, 31.87], [3.09, 5.0, 31.09], [0.09, 3.06, 30.72], [3.14, 8.57, 30.42], [3.1, 1.48, 30.19], [3.09, 4.63, 29.5], [3.28, 10.59, 29.82], [4.52, 2.29, 29.59], [1.49, 2.02, 29.58]], "largest_force_eV_per_A": 0.072}, "notes_on_the_results": {"warnings": ["InVO₄'s bare levels, and so the dipole, are those of its partly filled plane, and may be far from a real surface's. So may the line-up, where the crystals hardly bond."]}, "run_times": ["structure search with the learned potential PET-MAD and D3 (148 atoms): 428 s on 16 vCPUs (AMD EPYC).", "r²SCAN+rVV10 potentials and edges of a bulk crystal in our DFT code, 2 runs (8 to 12 atoms): 9 to 10 s each on 16 vCPUs (AMD EPYC, Intel Xeon).", "HSE06 band edges of a bulk crystal in our DFT code, 2 runs (8 to 12 atoms): 8 to 11 s each on 16 vCPUs (AMD EPYC, Intel Xeon).", "r²SCAN+rVV10 relaxation of a slab in our DFT code, 3 runs (64 to 148 atoms): 50 to 512 s each on 16 vCPUs (AMD EPYC, Intel Xeon).", "r²SCAN+rVV10 single point of a slab in our DFT code, 3 runs (64 to 148 atoms): 31 to 101 s each on 16 vCPUs (AMD EPYC, Intel Xeon)."]}